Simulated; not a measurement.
{"reaction": "MgCp2 + AlH3 → MgHCp + AlH2Cp", "what": "Exchange of ligands in the gas: Cp on Mg changes places with H on the Al of AlH3.", "abbreviations": {"Cp": "cyclopentadienyl, C5H5"}, "about": "One reaction of two uncharged molecules in the gas. The first is a precursor for atomic layer or chemical vapour deposition, a fragment of one or the product of its earlier exchanges, and the other a co-reactant, etchant, by-product or radical that it may meet. Such reactions run where doses overlap, and are only analogues of those on a surface. The reaction was listed by rule, so the same pair may react faster in another way, and its molecules may never have been made. Each is taken as a monomer, though some, such as BH3 and many of Al's, dimerise. Formulas show which atoms are joined, and no multiple bonds.", "method": {"program": "PySCF 2.15.1, in Gaussian basis sets with density fitting. Elements beyond Kr have scalar-relativistic core potentials, and lighter ones no relativity.", "search": "The learned potential OrbMol-v2 searched each molecule's shapes, conformers and spins. It sought the path from random guesses with the bonds half made, and by drawing the free molecules together, and followed each saddle down on both sides. Isomers of one complex are taken to interconvert freely.", "structures": "The lowest few forms of each molecule and the lowest path's saddles were relaxed in ωB97X-D3(BJ), in def2-TZVP with def2-SVP on C and H. So were that path's intermediates, and the reactants' complex and the deepest one where the potential binds them by over 34 kJ/mol, in one whole spin. That functional also gave the harmonic vibrations (by finite differences), the dipoles, the Mayer bond orders and the Hirshfeld charges, whose free atoms are spherical, spin-restricted Hartree–Fock ones.", "energies": "Single points on those structures in def2-TZVPD, with no counterpoise correction. ωB97M-V is the main method, and each molecule has the spin that is lowest in it. Open shells are unrestricted, and so is a singlet saddle, pair's complex or molecule with a partly filled d shell, where ωB97X-D3(BJ) finds that lower. Those states were tested for stability only in that functional, from which the others start. The d⁰ molecules of Cr, Ru and Os were tested too, unless a doubt says otherwise, but are taken as open shells only where all four functionals prefer that by 8 kJ/mol or more, since exact exchange favours it. Other singlet molecules are restricted and untested. r²SCAN has no exact exchange, and usually puts barriers too low. Spin–orbit coupling is left out, but for the levels of free O, OH and halogen atoms, which are from separate first-order PBE0 runs in our DFT code.", "CCSD(T)": "On restricted Hartree–Fock orbitals with a frozen core, in def2-TZVPP, plus MP2's change on going to def2-QZVPP. It isn't extrapolated to a complete basis. Transition metals' outer s and p shells, and the d shells of Ga to Br and In to I, are correlated in these valence bases with no counterpoise correction, which overbinds their saddles and complexes (by up to 26 kJ/mol, or 39%, in a few tests in MP2).", "thermal_terms": "Ideal gases at 1 bar, of rigid rotors with unscaled harmonic vibrations, each in one conformer. The entropy of modes under about 100 cm⁻¹ is damped by Grimme's formula. All the methods share these terms.", "rates": "Transition-state theory from the free reactants over each saddle, with Eckart's tunnelling. That is in series with their meeting, as hard spheres 5 Å across, and with the products' parting, by detailed balance with such a meeting (or for a single product, with its falling apart at kT/h). They're forward rates, in the limit of high pressure, with any complex in a steady state. An error of 10 kJ/mol changes one eightfold at 300 °C. The shared entropies' error can be tenfold too, and isn't in the spread."}, "known_errors": ["Against measurements on small molecules, ωB97M-V missed three of our five marks. Its reaction enthalpies are off by 7 kJ/mol on average (8%) in 27 cases with no transition metal, which passed, and by 20 (24%) in 14 with one, which missed. Its 16 rates of abstraction are off threefold on average, which passed. Its 12 other rates are off twentyfold, and their changes between like cases by 106%, which missed. The worst are its only two of transition metals: Ti(NMe2)4 with NH3 is ten million times too slow, for no known reason, and Fe(CO)4 with H2, which changes spin, 20,000 times too fast. Its 20 activation energies are off by 7 kJ/mol (42%), which missed. In that order CCSD(T), which lacks that Ti case, is off by 6%, 16%, elevenfold, eightfold and 21%. Four more cases have no calculated rate. Nearly all the rates are of silanes and germanes, and none is of Mo, W, Ru, Rh or Ir, nor of an exchange between centres, a silylation, an addition to an oxo or a transfer of O.", "In 47 random cases with a rate, most of them small, a separate search from other random starts gave one over ten times higher in 1 (2%), by 300,000 times, and over ten times lower in 2.", "DFT refines only the potential's lowest saddle for a stage, unless that fails. "], "molecules": {"MgCp2": {"spin": "singlet", "reacting_bonds": ["Mg–C 2.32 Å, order 0.27; summed over that group's 5 donor atoms, 1.33"], "charges_e": ["Mg +0.49"], "dipole_D": 0.0, "symmetry_number": 10}, "AlH3": {"spin": "singlet", "reacting_bonds": ["Al–H 1.59 Å, order 0.95"], "charges_e": ["Al +0.49"], "dipole_D": 0.0, "symmetry_number": 6}, "MgHCp": {"spin": "singlet", "reacting_bonds": ["Mg–H 1.70 Å, order 0.97"], "charges_e": ["Mg +0.46"], "dipole_D": 1.38, "symmetry_number": 5}, "AlH2Cp": {"spin": "singlet", "reacting_bonds": ["Al–C 2.23 Å, order 0.35; summed over that group's 5 donor atoms, 1.88"], "charges_e": ["Al +0.40"], "dipole_D": 1.88, "symmetry_number": 1}}, "reaction_enthalpy_at_298_K_kJ_mol": {"ωB97M-V": 51.1, "PW6B95-D3(BJ)": 48.0, "PBE0-D3(BJ)": 50.7, "r²SCAN-D4": 55.9, "CCSD(T)": 81.4, "range": "33.4 kJ/mol, 58% of their mean size", "signs": "agree"}, "of_which_zero_point_kJ_mol": 0.8, "reaction_entropy_at_298_K_J_mol_K": 31.8, "ωB97M-V_reaction_free_energy_at_1_bar_kJ_mol": {"100 °C": 38.9, "200 °C": 35.0, "300 °C": 31.1, "400 °C": 27.1}, "paths": [{"whole_spin": "singlet", "tries": 88, "path": "The lowest found. A lower one may exist.", "stages": [{"no_barrier": "On the potential the free reactants can fall together into an intermediate with both the old and the new bonds with no barrier. ωB97X-D3(BJ) single points at 26 places on that approach, from +4 to -100 kJ/mol over those molecules in their lowest spins, show none over 4 kJ/mol, though one between two of them wouldn't show, and that functional and basis tend to bind more than ωB97M-V does."}, {"no_barrier": "On the potential the free products can fall together into an intermediate with both the old and the new bonds with no barrier. ωB97X-D3(BJ) single points at 26 places on that approach, from +4 to -157 kJ/mol over those molecules in their lowest spins, show none over 4 kJ/mol, though one between two of them wouldn't show, and that functional and basis tend to bind more than ωB97M-V does."}], "lowest_complexes_found": [{"what": "an intermediate with both the old and the new bonds", "enthalpy_over_the_free_reactants_at_298_K_kJ_mol": {"ωB97M-V": -85.1, "PW6B95-D3(BJ)": -88.9, "PBE0-D3(BJ)": -94.5, "r²SCAN-D4": -93.7, "range": "9.4 kJ/mol, 10% of their mean size", "signs": "agree"}, "entropy_at_298_K_J_mol_K": -134.8, "parting": ["Mg–C 2.36 Å, order 0.27; summed over that group's 5 donor atoms, 0.74", "Al–H 1.65 Å, order 0.53"], "forming": ["Mg–H 1.80 Å, order 0.41", "Al–C 2.13 Å, order 0.53; summed over that group's 5 donor atoms, 0.68"], "other_bonds_between_the_two": ["Mg–Al 3.12 Å, order 0.19"], "charge_on_the_first_reactants_atoms_e": 0.19}]}], "rates": {"no_saddle": "The methods enter only by the reaction's free energy, so their agreement says nothing of the rate's error.", "°C": [100, 200, 300, 400], "log10_rate_constant_cm3_per_molecule_and_s": {"ωB97M-V": [-14.9, -13.3, -12.2, -11.5], "PW6B95-D3(BJ)": [-14.5, -13.0, -11.9, -11.2], "PBE0-D3(BJ)": [-14.9, -13.3, -12.2, -11.4], "r²SCAN-D4": [-15.6, -13.8, -12.7, -11.8], "CCSD(T)": [-19.2, -16.6, -15.0, -13.8], "range": [4.7, 3.6, 3.1, 2.6]}, "ωB97M-V_log10_chance_per_collision": [-5.6, -4.0, -3.0, -2.2], "ωB97M-V_limited_at_300_°C_by": "the products' parting, so this is only a ceiling, and the need to line up can make the real rate far lower"}, "run_times": ["search over shapes, conformers and spins, with the learned potential OrbMol-v2, 4 runs (4 to 21 atoms): 13 to 115 s each on 4 vCPUs (AMD EPYC, Intel Xeon).", "ωB97X-D3(BJ) relaxations and vibrations, and single points in four functionals, in PySCF (21 atoms): 1,475 s on 8 vCPUs (AMD EPYC).", "ωB97X-D3(BJ) relaxations and vibrations, and single points in four functionals, in PySCF, 3 runs (4 to 13 atoms): 15 to 369 s each on 4 vCPUs (AMD EPYC, Intel Xeon).", "search for a reaction's path, with the learned potential OrbMol-v2 (25 atoms): 808 s on 16 vCPUs (AMD EPYC).", "ωB97X-D3(BJ) single points along a path, in PySCF, 2 runs (25 atoms): 607 to 678 s each on 8 vCPUs (Intel Xeon).", "ωB97X-D3(BJ) relaxation of a complex, its vibrations, and single points in four functionals, in PySCF (25 atoms): 2,601 s on 8 vCPUs (AMD EPYC).", "CCSD(T) in a triple-zeta basis, and MP2 in that and a quadruple-zeta one, in PySCF (21 atoms): 6,160 s on 32 vCPUs (Intel Xeon).", "CCSD(T) in a triple-zeta basis, and MP2 in that and a quadruple-zeta one, in PySCF (4 atoms): 7 s on 4 vCPUs (AMD EPYC).", "CCSD(T) in a triple-zeta basis, and MP2 in that and a quadruple-zeta one, in PySCF (12 atoms): 586 s on 16 vCPUs (AMD EPYC).", "CCSD(T) in a triple-zeta basis, and MP2 in that and a quadruple-zeta one, in PySCF (13 atoms): 626 s on 8 vCPUs (AMD EPYC)."]}